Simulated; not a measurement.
{"material": "P-6m2 GaSe(0001) on F-43m BP(111)B", "family": "junctions of semiconductors and insulators", "design": {"substrate": "BP", "film": "GaSe", "fit": 1}, "method": "One abrupt interface between two stoichiometric slabs in vacuum, at 0 K, with the film strained to the substrate. Indices are on the axes of each space group's standard setting. Each crystal was relaxed beforehand in r²SCAN+rVV10 in VASP. The learned potential PET-MAD ranked its faces and endings, and with D3 chose the arrangement, and but for magnetic metals and some other magnets set the film's thinning and inner displacements and each slab's far face, which DFT holds as they are. r²SCAN+rVV10 in our DFT code (PAW, 480 eV, dipole correction) relaxed up to 6 Å on each side of the interface, and the same atoms of each slab alone, for up to three pairs of endings. The values are those of the pair whose joined cell has the lowest energy in that DFT, once their unlike far faces are allowed for. The joined cells have the same atoms, and what one far face costs more than another is taken from single points of the same method, on slabs as wide as one repeat of the ending, which have those far faces, as the potential relaxed them, under the same top. Band edges are those of the unstrained bulk crystals in HSE06, plus any spin–orbit shift, lined up by the atoms' potentials in each slab's middle, and followed to the interface along any field there. The spin–orbit shifts of GaSe are from r²SCAN in VASP.", "check_against_measurements": {"summary": "The valence offsets were compared with published measurements on 103 pairs, whatever face was measured, and the conduction offsets on 40, many of them derived from measured gaps. They were 0.91 and 0.93 eV off (root mean square). Half of the valence offsets were within 0.38 eV, but 19 missed by over 1 eV, and the worst by 3.9 eV. Sorted afterwards, those with a face that is said to be made neutral by a partly filled plane, or with a warning of a field, did no better than predicting no change, and those with a gap of over 6 eV were about 1.2 eV off. The work and the dipole are unchecked. About a fifth of the library was added after this comparison: most of its magnets, ordered alloys and semimetals, every crystal of over 24 atoms, and those with Pr, Nd or a noble gas.", "properties": {"valence offset": {"bar": "missed, with a mean error in a change of 0.92 eV, against a bar of 0.35 and 1.76 for predicting no change", "least_change_taken_as_resolved": "0.95 eV"}, "conduction offset": {"bar": "missed, with a mean error in a change of 0.70 eV, against a bar of 0.35 and 1.42 for predicting no change", "least_change_taken_as_resolved": "0.95 eV"}}}, "known_limit": "Our DFT code often warns that a k-mesh, which is shifted off Γ, lacks the crystal's symmetry. For 107 bulk crystals with that warning, the HSE06 gaps were within 0.1 eV of VASP's. Its effect on the slabs is untested.", "warnings": ["Nothing tests how far the two crystals would react in time, or whether this interface could be grown. Other faces, endings or oxygen contents can give very different values."], "caution": "Some of these results are doubtful; see the notes after them.", "substrate": {"formula": "BP", "space_group": "F-43m", "lattice_lengths_A": [4.527, 4.527, 4.527], "face": "(111)B", "cells_in_the_ending": 4, "outer_planes_before_relaxing": "B, P₄ at 2.0 Å, B₄ at 2.6 Å", "on_the_relaxed_bare_face": "each element's outermost atom lies at a depth of 0.0 Å for B and 0.6 Å for P", "hse06_gap_eV": 1.95, "r2scan_rvv10_gap_without_spin_orbit_coupling_eV": 1.38, "spin_orbit_coupling_included": false, "bare_ionisation_energy_eV": 5.72, "bare_electron_affinity_eV": 3.78}, "film": {"formula": "GaSe", "space_group": "P-6m2", "lattice_lengths_A": [3.76, 3.76, 16.028], "face": "(0001)", "cells_in_the_ending": 1, "outer_planes_before_relaxing": "Se, Ga at 1.2 Å", "on_the_relaxed_bare_face": "each element's outermost atom lies at a depth of 0.0 Å for Se and 1.2 Å for Ga", "note": "The lattice lengths are the unstrained crystal's, and the bare levels the strained film's.", "hse06_gap_eV": 1.78, "r2scan_rvv10_gap_without_spin_orbit_coupling_eV": 1.39, "spin_orbit_coupling_included": true, "bare_ionisation_energy_eV": 5.38, "bare_electron_affinity_eV": 3.6}, "fit": "3 cells of GaSe(0001) on 4 of BP(111)B, in 35.5 Å² and 120 atoms; the film is strained by −1.7% and −1.7% in the plane and +1.2% along its normal", "values": {"valence_offset_eV": -0.08, "conduction_offset_eV": -0.25, "work_of_separation_J_per_m2": 0.25, "shortest_distance_across_A": 2.94, "interface_dipole_eV": -0.42, "alignment": "between types I and II, as the two valence edges are nearly level"}, "standard_errors": {}, "definitions": {"valence_offset_eV": "The film's valence edge less the substrate's.", "conduction_offset_eV": "The film's conduction edge less the substrate's.", "work_of_separation_J_per_m2": "The energy to part the interface into two relaxed slabs, with the film still strained.", "shortest_distance_across_A": "The shortest distance between an atom of the substrate and one of the film.", "interface_dipole_eV": "How far joining raises the film's levels against the substrate's, from where a common vacuum level puts them."}, "search": ["the learned potential PET-MAD, with D3's dispersion, relaxed 32 placings of 4 pairs of endings, and has a work of separation of 0.23 J/m² for this one", "BP(111)B is made neutral by a partly filled outer plane, and ends, before relaxing and in 4 cells of its face, in B, P₄ at 2.0 Å, B₄ at 2.6 Å", "GaSe ends, before relaxing and in one cell of its face, in Se, Ga at 1.2 Å"], "other_endings": ["in the same DFT with BP ending in P₃, B₄ at 0.7 Å, P₄ at 2.6 Å, which ranks 0.11 J/m² behind: valence offset +0.30 eV, conduction offset +0.13 eV, dipole −0.77 eV and work of separation 0.41 J/m², with a bare ionisation energy of 6.45 eV for BP and Se–P nearest across (its joined cell's furthest atom, of B, moved 0.48 Å; less sure, for states deep in a bare slab's gap)", "in the same DFT with BP ending in P₃, B₄ at 0.7 Å, P₄ at 2.6 Å and GaSe ending in another arrangement of the same planes, which ranks 0.11 J/m² behind: valence offset +0.29 eV, conduction offset +0.12 eV, dipole −0.76 eV and work of separation 0.41 J/m², with a bare ionisation energy of 6.45 eV for BP, a bare ionisation energy of 5.40 eV for GaSe and Se–P nearest across (its joined cell's furthest atom, of B, moved 0.50 Å; less sure, for states deep in a bare slab's gap)"], "bonding": "shortest distance across 2.94 Å (Se–B, the film's atom first); contacts within 1.17 times their covalent radii and 0.7 Å of both atoms' shortest: none", "structure": {"cell_A": [[6.402, 0.0, 0.0], [-3.201, 5.544, 0.0], [0.0, 0.0, 67.2]], "symbols": "B B B P P P P B B B B P P P P B B B B P P P P B B B B P P P P B B B B P P P P B B B B P P P P B B B B P P P P B B B B P P P P B B B B P P P P B Se Ga Ga Se Se Ga Ga Se Se Ga Ga Se Se Ga Ga Se Se Ga Ga Se Se Ga Ga Se Se Ga Ga Se Se Ga Ga Se Se Ga Ga Se Se Ga Ga Se Se Ga Ga Se Se Ga Ga Se", "substrate_atoms": 72, "positions_from_the_learned_potential_A": [[-1.55, 2.75, 6.71], [0.0, 0.06, 6.71], [1.55, 2.75, 6.71], [1.67, 0.9, 6.89], [-0.0, 3.78, 6.89], [4.74, 0.89, 6.89], [3.2, 3.7, 6.94], [0.0, 3.71, 8.93], [1.61, 0.92, 8.93], [3.2, 3.7, 8.99], [4.8, 0.92, 8.93], [3.2, 1.84, 9.59], [1.6, 4.63, 9.59], [0.0, 1.85, 9.58], [-1.59, 4.62, 9.59], [1.6, 4.62, 11.55], [3.2, 1.85, 11.55], [-1.6, 4.62, 11.55], [0.0, 1.85, 11.55], [-1.6, 2.77, 12.2], [-0.0, 0.0, 12.2], [1.6, 2.77, 12.2], [3.2, 0.0, 12.2], [0.0, 0.0, 14.16], [4.8, 2.77, 14.16], [3.2, 0.0, 14.16], [1.6, 2.77, 14.16], [0.0, 3.7, 14.82], [1.6, 0.92, 14.82], [3.2, 3.7, 14.82], [4.8, 0.92, 14.82], [1.6, 0.92, 16.78], [-0.0, 3.7, 16.78], [4.8, 0.92, 16.78], [3.2, 3.7, 16.78], [1.6, 4.62, 17.43], [3.2, 1.85, 17.43], [-1.6, 4.62, 17.43], [0.0, 1.85, 17.43], [3.2, 1.85, 19.39], [1.6, 4.62, 19.39], [-0.0, 1.85, 19.39], [-1.6, 4.62, 19.39], [0.0, 0.0, 20.04], [4.8, 2.77, 20.04], [3.2, 0.0, 20.04], [1.6, 2.77, 20.04], [-1.6, 2.77, 22.0], [-0.0, 0.0, 22.0], [1.6, 2.77, 22.0], [3.2, 0.0, 22.0], [1.6, 0.92, 22.66], [-0.0, 3.7, 22.66], [4.8, 0.92, 22.66], [3.2, 3.7, 22.66], [-0.0, 3.69, 24.64], [1.57, 0.91, 24.61], [3.2, 3.72, 24.61], [4.81, 0.91, 24.61], [3.19, 1.85, 25.13], [1.59, 4.62, 25.31], [-0.01, 1.85, 25.31], [-1.6, 4.62, 25.31], [1.64, 4.65, 27.33], [3.19, 1.85, 26.97], [-1.66, 4.65, 27.33], [-0.01, 1.79, 27.33], [4.73, 2.74, 27.91], [3.19, 5.54, 28.01], [1.65, 2.74, 27.9], [3.19, 0.07, 27.91], [3.18, 1.85, 28.8], [5.22, 1.93, 60.49], [4.16, 0.08, 59.3], [4.16, 0.09, 56.86], [5.22, 1.94, 55.68], [3.08, 1.93, 52.37], [5.22, 1.93, 51.18], [5.22, 1.93, 48.75], [3.09, 1.93, 47.57], [5.22, 1.93, 44.26], [4.16, 0.08, 43.07], [4.16, 0.09, 40.64], [5.22, 1.94, 39.46], [3.08, 1.93, 36.15], [5.21, 1.94, 34.98], [5.25, 1.94, 32.54], [3.1, 1.92, 31.36], [2.02, 3.78, 60.49], [0.95, 1.93, 59.3], [0.96, 1.94, 56.86], [2.02, 3.78, 55.68], [-0.12, 3.78, 52.37], [2.02, 3.78, 51.18], [2.02, 3.78, 48.75], [-0.11, 3.78, 47.57], [2.02, 3.78, 44.26], [0.96, 1.93, 43.07], [0.95, 1.94, 40.64], [2.02, 3.78, 39.46], [-0.12, 3.78, 36.15], [2.02, 3.77, 34.97], [2.0, 3.8, 32.54], [-0.11, 3.77, 31.31], [2.02, 0.09, 60.49], [4.16, 3.78, 59.3], [4.16, 3.78, 56.86], [2.02, 0.09, 55.68], [6.28, 0.09, 52.37], [2.02, 0.09, 51.18], [2.02, 0.09, 48.75], [6.29, 0.09, 47.57], [2.02, 0.08, 44.26], [4.16, 3.78, 43.07], [4.16, 3.78, 40.64], [2.02, 0.09, 39.46], [6.28, 0.09, 36.15], [2.02, 0.09, 34.97], [2.02, 0.05, 32.53], [6.29, 0.08, 31.36]], "relaxed_positions_A": [[-1.55, 2.75, 6.71], [0.0, 0.06, 6.71], [1.55, 2.75, 6.71], [1.67, 0.9, 6.89], [-0.0, 3.78, 6.89], [4.74, 0.89, 6.89], [3.2, 3.7, 6.94], [0.0, 3.71, 8.93], [1.61, 0.92, 8.93], [3.2, 3.7, 8.99], [4.8, 0.92, 8.93], [3.2, 1.84, 9.59], [1.6, 4.63, 9.59], [0.0, 1.85, 9.58], [-1.59, 4.62, 9.59], [1.6, 4.62, 11.55], [3.2, 1.85, 11.55], [-1.6, 4.62, 11.55], [0.0, 1.85, 11.55], [-1.6, 2.77, 12.2], [0.0, 0.0, 12.2], [1.6, 2.77, 12.2], [3.2, 0.0, 12.2], [0.0, 0.0, 14.16], [4.8, 2.77, 14.16], [3.2, 0.0, 14.16], [1.6, 2.77, 14.16], [0.0, 3.7, 14.82], [1.6, 0.92, 14.82], [3.2, 3.7, 14.82], [4.8, 0.92, 14.82], [1.6, 0.92, 16.78], [0.0, 3.7, 16.78], [4.8, 0.92, 16.78], [3.2, 3.7, 16.78], [1.6, 4.62, 17.43], [3.2, 1.85, 17.43], [-1.6, 4.62, 17.43], [0.0, 1.85, 17.43], [3.2, 1.85, 19.39], [1.6, 4.62, 19.39], [0.0, 1.85, 19.39], [-1.6, 4.62, 19.39], [0.0, 0.0, 20.04], [4.8, 2.77, 20.04], [3.2, 0.0, 20.04], [1.6, 2.77, 20.04], [-1.6, 2.77, 22.0], [0.0, 0.0, 22.0], [1.6, 2.77, 22.0], [3.2, 0.0, 22.0], [1.6, 0.92, 22.66], [0.0, 3.7, 22.66], [4.8, 0.92, 22.66], [3.2, 3.7, 22.66], [0.0, 3.7, 24.64], [1.58, 0.91, 24.61], [3.2, 3.72, 24.61], [4.82, 0.91, 24.61], [3.2, 1.85, 25.13], [1.6, 4.62, 25.32], [-0.0, 1.85, 25.32], [-1.6, 4.62, 25.32], [1.66, 4.65, 27.33], [3.2, 1.85, 26.97], [-1.66, 4.65, 27.33], [-0.0, 1.78, 27.33], [4.75, 2.74, 27.9], [3.2, 5.54, 28.09], [1.65, 2.74, 27.9], [3.2, 0.06, 27.9], [3.2, 1.85, 28.72], [5.22, 1.94, 60.74], [4.15, 0.09, 59.55], [4.15, 0.09, 57.11], [5.22, 1.94, 55.93], [3.08, 1.94, 52.62], [5.22, 1.94, 51.43], [5.22, 1.94, 49.0], [3.09, 1.94, 47.82], [5.22, 1.93, 44.51], [4.15, 0.08, 43.32], [4.15, 0.09, 40.89], [5.22, 1.94, 39.71], [3.08, 1.94, 36.4], [5.22, 1.94, 35.22], [5.24, 1.94, 32.79], [3.08, 1.94, 31.65], [2.02, 3.78, 60.74], [0.95, 1.94, 59.55], [0.95, 1.94, 57.11], [2.02, 3.79, 55.93], [-0.12, 3.78, 52.62], [2.02, 3.78, 51.43], [2.02, 3.78, 49.0], [-0.12, 3.78, 47.82], [2.02, 3.78, 44.51], [0.95, 1.93, 43.32], [0.95, 1.94, 40.89], [2.02, 3.79, 39.71], [-0.12, 3.78, 36.4], [2.01, 3.78, 35.22], [2.0, 3.8, 32.79], [-0.12, 3.78, 31.56], [2.02, 0.09, 60.74], [4.15, 3.78, 59.55], [4.15, 3.79, 57.11], [2.02, 0.09, 55.93], [6.28, 0.09, 52.62], [2.02, 0.09, 51.43], [2.02, 0.09, 49.0], [6.29, 0.09, 47.82], [2.02, 0.08, 44.51], [4.15, 3.78, 43.32], [4.15, 3.79, 40.89], [2.02, 0.09, 39.71], [6.28, 0.09, 36.4], [2.02, 0.08, 35.22], [2.01, 0.07, 32.79], [6.28, 0.09, 31.61]], "largest_force_eV_per_A": 0.036}, "notes_on_the_results": {"warnings": ["Alone, the slab of BP has states deep in its gap, as a face that isn't fully reconstructed does. Its bare levels, the dipole and the work may therefore be far from a real surface's, and so may the line-up where the crystals hardly bond.", "The joined cell has rearranged, moving an atom of B in BP by 2.2 Å, and another search could end elsewhere.", "Alone, the slab of BP has rearranged, moving an atom of B by 2.2 Å, much as in the joined cell. Its bare levels are that slab's, and the work is measured against it.", "The comparison with measurements ranked the pairs of endings by their works of separation less the learned potential's costs of cutting their faces, and wasn't repeated with this ranking."]}, "run_times": ["structure search with the learned potential PET-MAD and D3 (120 atoms): 311 s on 16 vCPUs (AMD EPYC).", "r²SCAN+rVV10 potentials and edges of a bulk crystal in our DFT code, 2 runs (2 to 8 atoms): 5 to 6 s each on 16 vCPUs (AMD EPYC, Intel Xeon).", "HSE06 band edges of a bulk crystal in our DFT code, 2 runs (2 to 8 atoms): 7 to 9 s each on 16 vCPUs (AMD EPYC, Intel Xeon).", "r²SCAN+rVV10 relaxation of a slab in our DFT code, 7 runs (48 to 120 atoms): 45 to 1,221 s each on 16 vCPUs (AMD EPYC, Intel Xeon).", "r²SCAN+rVV10 single point of a slab in our DFT code, 7 runs (48 to 120 atoms): 32 to 247 s each on 16 vCPUs (AMD EPYC, Intel Xeon).", "r²SCAN+rVV10 single points of two or three slabs that differ in their far faces, for the ranking, in our DFT code, 2 runs (16 to 80 atoms): 77 to 248 s each on 16 vCPUs (Intel Xeon).", "HSE06 band edges of BP, at listed points and over the zone, in our DFT code (2 atoms): 7 s on 16 vCPUs (AMD EPYC).", "HSE06 band edges of GaSe, at listed points and over the zone, in our DFT code (8 atoms): 20 s on 16 vCPUs (AMD EPYC)."]}